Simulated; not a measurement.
{"series": "The (101) films of CuAl2 (θ phase) with both faces ending in Al that, as cut, lies 0.34 Å above the next layer, of Cu, with O on the upper face", "what_changes": "the thickness", "about": "These values are gathered from the members' own records, and the series may have further members that aren't given here. A pair of members is compared in the methods that have both. The methods disagree on it if two put it in opposite orders, each by more than any stated margin, and it's otherwise too close to tell if one is within that margin. Signs are counted likewise. A percentage is null where the mean size is within the margin. Agreement between methods doesn't show that they're right.", "quantities": [{"quantity": "the ballistic conductance per area along [1-1-1], in 1/(fΩ m²)", "methods_and_checks": ["Plane-wave DFT in VASP, for perfect, free-standing cuts through the crystal, relaxed in r²SCAN, and scaled to each other method's lattice. The cover has one atom in each repeat of the bare film, or 4.3 per nm². It's perfectly ordered, so it changes the bands but scatters nothing. Its atoms lie 4.9 Å apart, in rows that are 4.7 Å apart and run at 0° to [1-1-1] and 52° to [010]. Sizes are nominal. The ballistic conductance counts the open channels at 300 K, and isn't a resistivity. It hasn't been checked against measurements."], "members": [{"member": "0.75 nm, of Al8Cu4O", "r²SCAN": 0.468, "PBEsol": 0.475, "RPBE": 0.467}, {"member": "1.12 nm, of Al12Cu6O", "note": "Of the bare film. An atom moved by 0.6 Å from the ideal cut, so this has partly rebuilt itself, and may no longer have the named faces or the crystal's packing.", "r²SCAN": 0.463, "PBEsol": 0.463, "RPBE": 0.446}], "agreement": {"margin": 0.03, "all methods": {"on_each_member's_sign": {"agree": 2, "disagree": 0}, "on_each_pair's_order": {"agree": 0, "disagree": 0, "too_close_to_tell": 1}}, "PBEsol against r²SCAN": {"on_each_member's_sign": {"agree": 2, "disagree": 0}, "on_each_pair's_order": {"agree": 0, "disagree": 0, "too_close_to_tell": 1}, "mean_difference": 0.0035, "mean_absolute_difference_as_percent_of_the_mean_size": 0.8, "mean_absolute_difference_in_changes_between_members_as_percent_of_their_mean_size": null}, "RPBE against r²SCAN": {"on_each_member's_sign": {"agree": 2, "disagree": 0}, "on_each_pair's_order": {"agree": 0, "disagree": 0, "too_close_to_tell": 1}, "mean_difference": -0.009, "mean_absolute_difference_as_percent_of_the_mean_size": 1.9, "mean_absolute_difference_in_changes_between_members_as_percent_of_their_mean_size": null}}}, {"quantity": "the ballistic conductance per area along [010], in 1/(fΩ m²)", "methods_and_checks": ["Plane-wave DFT in VASP, for perfect, free-standing cuts through the crystal, relaxed in r²SCAN, and scaled to each other method's lattice. The cover has one atom in each repeat of the bare film, or 4.3 per nm². It's perfectly ordered, so it changes the bands but scatters nothing. Its atoms lie 4.9 Å apart, in rows that are 4.7 Å apart and run at 0° to [1-1-1] and 52° to [010]. Sizes are nominal. The ballistic conductance counts the open channels at 300 K, and isn't a resistivity. It hasn't been checked against measurements."], "members": [{"member": "0.75 nm, of Al8Cu4O", "r²SCAN": 0.444, "PBEsol": 0.452, "RPBE": 0.448}, {"member": "1.12 nm, of Al12Cu6O", "note": "Of the bare film. An atom moved by 0.6 Å from the ideal cut, so this has partly rebuilt itself, and may no longer have the named faces or the crystal's packing.", "r²SCAN": 0.52, "PBEsol": 0.529, "RPBE": 0.513}], "agreement": {"margin": 0.03, "all methods": {"on_each_member's_sign": {"agree": 2, "disagree": 0}, "on_each_pair's_order": {"agree": 1, "disagree": 0}}, "PBEsol against r²SCAN": {"on_each_member's_sign": {"agree": 2, "disagree": 0}, "on_each_pair's_order": {"agree": 1, "disagree": 0}, "mean_difference": 0.0085, "mean_absolute_difference_as_percent_of_the_mean_size": 1.8, "mean_absolute_difference_in_changes_between_members_as_percent_of_their_mean_size": 1.3}, "RPBE against r²SCAN": {"on_each_member's_sign": {"agree": 2, "disagree": 0}, "on_each_pair's_order": {"agree": 1, "disagree": 0}, "mean_difference": -0.0015, "mean_absolute_difference_as_percent_of_the_mean_size": 1.1, "mean_absolute_difference_in_changes_between_members_as_percent_of_their_mean_size": 14.5}}}, {"quantity": "the adsorption energy over half a molecule, in eV", "methods_and_checks": ["Plane-wave DFT in VASP, for perfect, free-standing cuts through the crystal, relaxed in r²SCAN, and scaled to each other method's lattice. The cover has one atom in each repeat of the bare film, or 4.3 per nm². It's perfectly ordered, so it changes the bands but scatters nothing. Its atoms lie 4.9 Å apart, in rows that are 4.7 Å apart and run at 0° to [1-1-1] and 52° to [010]. Sizes are nominal. The ballistic conductance counts the open channels at 300 K, and isn't a resistivity. It hasn't been checked against measurements."], "members": [{"member": "0.75 nm, of Al8Cu4O", "r²SCAN": -4.07, "PBEsol": -3.9, "RPBE": -3.45}, {"member": "1.12 nm, of Al12Cu6O", "note": "Of the bare film. An atom moved by 0.6 Å from the ideal cut, so this has partly rebuilt itself, and may no longer have the named faces or the crystal's packing.", "r²SCAN": -3.72, "PBEsol": -3.61, "RPBE": -3.25}], "agreement": {"margin": 0.03, "all methods": {"on_each_member's_sign": {"agree": 2, "disagree": 0}, "on_each_pair's_order": {"agree": 1, "disagree": 0}}, "PBEsol against r²SCAN": {"on_each_member's_sign": {"agree": 2, "disagree": 0}, "on_each_pair's_order": {"agree": 1, "disagree": 0}, "mean_difference": 0.14, "mean_absolute_difference_as_percent_of_the_mean_size": 3.6, "mean_absolute_difference_in_changes_between_members_as_percent_of_their_mean_size": 17.1}, "RPBE against r²SCAN": {"on_each_member's_sign": {"agree": 2, "disagree": 0}, "on_each_pair's_order": {"agree": 1, "disagree": 0}, "mean_difference": 0.545, "mean_absolute_difference_as_percent_of_the_mean_size": 14.0, "mean_absolute_difference_in_changes_between_members_as_percent_of_their_mean_size": 42.9}}}]}